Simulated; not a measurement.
{"material": "R-3m NaErS₂(0001) on Fm-3m PbSe(111)", "family": "junctions of semiconductors and insulators", "design": {"substrate": "PbSe", "film": "NaErS2", "fit": 1}, "method": "One abrupt interface between two stoichiometric slabs in vacuum, at 0 K, with the film strained to the substrate. Indices are on the axes of each space group's standard setting. Each crystal was relaxed beforehand in r²SCAN+rVV10 in VASP. The learned potential PET-MAD ranked its faces and endings, and with D3 chose the arrangement, and but for magnetic metals and some other magnets set the film's thinning and inner displacements and each slab's far face, which DFT holds as they are. r²SCAN+rVV10 in our DFT code (PAW, 480 eV, dipole correction) relaxed up to 6 Å on each side of the interface, and the same atoms of each slab alone, for up to three pairs of endings. The values are those of the pair with the highest work of separation less the cost of its two cuts, which is the potential's less what the bare slabs gain in DFT. Band edges are those of the unstrained bulk crystals in HSE06, plus any spin–orbit shift, lined up by the atoms' potentials in each slab's middle, and followed to the interface along any field there. The spin–orbit shifts of PbSe are HSE06's own, on that build. They're how far the whole zone's edges move, against the mean potential, when the coupling is turned on. The spin–orbit shifts of NaErS₂ are from r²SCAN in VASP.", "check_against_measurements": {"summary": "The valence offsets were compared with published measurements on 103 pairs, whatever face was measured, and the conduction offsets on 40, many of them derived from measured gaps. They were 0.91 and 0.93 eV off (root mean square). Half of the valence offsets were within 0.38 eV, but 19 missed by over 1 eV, and the worst by 3.9 eV. Sorted afterwards, those with a face that is said to be made neutral by a partly filled plane, or with a warning of a field, did no better than predicting no change, and those with a gap of over 6 eV were about 1.2 eV off. The work and the dipole are unchecked. About a fifth of the library was added after this comparison: most of its magnets, ordered alloys and semimetals, every crystal of over 24 atoms, and those with Pr, Nd or a noble gas.", "properties": {"valence offset": {"bar": "missed, with a mean error in a change of 0.92 eV, against a bar of 0.35 and 1.76 for predicting no change", "least_change_taken_as_resolved": "0.95 eV"}, "conduction offset": {"bar": "missed, with a mean error in a change of 0.70 eV, against a bar of 0.35 and 1.42 for predicting no change", "least_change_taken_as_resolved": "0.95 eV"}}}, "known_limit": "Where our DFT code holds a lanthanide's 4f shell in the core, it uses pslibrary's PAW files with an added f projector. That projector was set by agreement with VASP, so a repeat in VASP isn't wholly independent. Our DFT code often warns that a k-mesh, which is shifted off Γ, lacks the crystal's symmetry. For 107 bulk crystals with that warning, the HSE06 gaps were within 0.1 eV of VASP's. Its effect on the slabs is untested.", "warnings": ["The 4f electrons of Er are held in the core, as for a trivalent atom, by pslibrary's PAW files with an added f projector that was set by agreement with VASP.", "Nothing tests how far the two crystals would react in time, or whether this interface could be grown. Other faces, endings or oxygen contents can give very different values."], "caution": "Some of these results are doubtful; see the notes after them.", "substrate": {"formula": "PbSe", "space_group": "Fm-3m", "lattice_lengths_A": [6.145, 6.145, 6.145], "face": "(111)", "cells_in_the_ending": 2, "outer_planes_before_relaxing": "Pb, Se₂ at 1.8 Å", "on_the_relaxed_bare_face": "each element's outermost atom lies at a depth of 0.0 Å for Pb and 1.3 Å for Se", "hse06_gap_eV": 0.15, "r2scan_rvv10_gap_without_spin_orbit_coupling_eV": 0.57, "spin_orbit_coupling_included": true, "bare_ionisation_energy_eV": 4.07, "bare_electron_affinity_eV": 3.92}, "film": {"formula": "NaErS2", "space_group": "R-3m", "lattice_lengths_A": [3.914, 3.914, 19.637], "face": "(0001)", "cells_in_the_ending": 2, "outer_planes_before_relaxing": "Na, S₂ at 1.8 Å", "on_the_relaxed_bare_face": "each element's outermost atom lies at a depth of 0.0 Å for Na, 1.4 Å for S and 3.0 Å for Er", "note": "The lattice lengths are the unstrained crystal's, and the bare levels the strained film's.", "hse06_gap_eV": 3.14, "r2scan_rvv10_gap_without_spin_orbit_coupling_eV": 2.64, "spin_orbit_coupling_included": true, "bare_ionisation_energy_eV": 3.13, "bare_electron_affinity_eV": -0.0}, "fit": "8 cells of NaErS₂(0001) on 6 of PbSe(111), with [1-210] along [11-2], in 98.1 Å² and 180 atoms; the film is strained by −3.9% and −3.9% in the plane and +3.0% along its normal", "values": {"valence_offset_eV": -1.24, "conduction_offset_eV": 1.74, "work_of_separation_J_per_m2": 0.86, "shortest_distance_across_A": 2.77, "interface_dipole_eV": -2.18, "alignment": "straddling (type I), with the lower conduction edge in PbSe and the higher valence edge in PbSe"}, "standard_errors": {}, "definitions": {"valence_offset_eV": "The film's valence edge less the substrate's.", "conduction_offset_eV": "The film's conduction edge less the substrate's.", "work_of_separation_J_per_m2": "The energy to part the interface into two relaxed slabs, with the film still strained.", "shortest_distance_across_A": "The shortest distance between an atom of the substrate and one of the film.", "interface_dipole_eV": "How far joining raises the film's levels against the substrate's, from where a common vacuum level puts them."}, "search": ["the learned potential PET-MAD, with D3's dispersion, relaxed 32 placings, and has a work of separation of 0.91 J/m² for this one", "PbSe(111) is made neutral by a partly filled outer plane, and ends, before relaxing and in 2 cells of its face, in Pb, Se₂ at 1.8 Å", "NaErS₂(0001) is made neutral by a partly filled outer plane, and ends, before relaxing and in 2 cells of its face, in Na, S₂ at 1.8 Å", "the potential has no spin, and was given Y in place of Er"], "other_endings": [], "bonding": "shortest distance across 2.77 Å (S–Pb, the film's atom first); contacts within 1.17 times their covalent radii and 0.7 Å of both atoms' shortest: S–Pb 1.0 per nm² at 2.77 Å, Na–Se 9.2 per nm² at 2.84–3.27 Å, Na–Pb 2.0 per nm² at 3.39–3.45 Å", "structure": {"cell_A": [[-6.518, -3.763, 0.0], [6.518, -11.289, 0.0], [0.0, 0.0, 60.48]], "symbols": "Pb Se Se Pb Pb Se Se Pb Pb Se Se Pb Pb Se Se Pb Pb Se Se Pb Pb Se Se Pb Pb Se Se Pb Pb Se Se Pb Pb Se Se Pb Pb Se Se Pb Pb Se Se Pb Pb Se Se Pb Pb Se Se Pb Pb Se Se Pb Pb Se Se Pb Pb Se Se Pb Pb Se Se Pb Pb Se Se Pb Pb Se Se Pb Pb Se Se Pb Pb Se Se Pb Na S S Er Er S S Na Na S S Er Er S S Na Na S S Er Er S S Na Na S S Er Er S S Na Na S S Er Er S S Na Na S S Er Er S S Na Na S S Er Er S S Na Na S S Er Er S S Na Na S S Er Er S S Na Na S S Er Er S S Na Na S S Er Er S S Na Na S S Er Er S S Na", "substrate_atoms": 84, "positions_from_the_learned_potential_A": [[2.07, -8.84, 7.82], [0.06, -9.99, 9.32], [2.08, -6.32, 9.2], [4.33, -7.54, 11.13], [-0.06, -7.55, 11.0], [2.23, -8.75, 12.89], [-2.22, -8.81, 12.82], [-0.0, -10.03, 14.63], [2.17, -6.27, 14.63], [4.35, -7.53, 16.41], [-0.0, -7.53, 16.41], [2.17, -8.78, 18.18], [-2.17, -8.78, 18.18], [-0.0, -10.03, 19.95], [2.17, -6.27, 19.95], [4.35, -7.53, 21.73], [-0.0, -7.53, 21.73], [2.17, -8.78, 23.5], [-2.17, -8.78, 23.5], [-0.0, -10.03, 25.28], [2.17, -6.27, 25.28], [-2.16, -11.26, 27.09], [-0.08, -7.57, 27.06], [2.18, -8.81, 28.87], [-2.19, -8.79, 28.78], [0.04, -10.25, 30.63], [2.0, -6.41, 30.66], [-0.22, -7.66, 32.03], [-0.1, -5.08, 7.82], [-2.11, -6.23, 9.32], [-0.09, -2.56, 9.2], [2.16, -3.78, 11.13], [-2.23, -3.79, 11.0], [0.05, -4.98, 12.89], [-4.4, -5.05, 12.82], [-2.17, -6.27, 14.63], [-0.0, -2.51, 14.63], [2.17, -3.76, 16.41], [-2.17, -3.76, 16.41], [-0.0, -5.02, 18.18], [-4.35, -5.02, 18.18], [-2.17, -6.27, 19.95], [-0.0, -2.51, 19.95], [2.17, -3.76, 21.73], [-2.17, -3.76, 21.73], [-0.0, -5.02, 23.5], [-4.35, -5.02, 23.5], [-2.17, -6.27, 25.28], [-0.0, -2.51, 25.28], [-4.32, -7.53, 27.1], [-2.15, -3.75, 26.99], [-0.04, -4.99, 28.91], [-4.31, -4.96, 28.82], [-2.32, -6.1, 30.71], [0.11, -2.48, 30.51], [-1.85, -3.47, 32.43], [-2.28, -1.32, 7.82], [2.24, -13.75, 9.32], [4.26, -10.09, 9.2], [-0.01, -0.01, 11.13], [2.11, -11.32, 11.0], [4.4, -12.51, 12.89], [-0.05, -12.57, 12.82], [2.17, -13.8, 14.63], [4.35, -10.03, 14.63], [-0.0, -0.0, 16.41], [2.17, -11.29, 16.41], [-2.17, -1.25, 18.18], [-0.0, -12.54, 18.18], [2.17, -13.8, 19.95], [4.35, -10.03, 19.95], [-0.0, -0.0, 21.73], [2.17, -11.29, 21.73], [-2.17, -1.25, 23.5], [-0.0, -12.54, 23.5], [-4.35, -2.51, 25.28], [4.35, -10.03, 25.28], [-0.02, -0.02, 26.99], [2.21, -11.29, 26.99], [-2.11, -1.23, 28.9], [0.09, -12.57, 28.78], [2.24, -13.75, 30.85], [4.42, -9.96, 30.46], [2.53, -11.09, 32.32], [-4.95, -5.25, 52.66], [-0.6, -1.49, 51.21], [-3.82, -7.13, 51.24], [-2.74, -5.26, 49.64], [0.49, -3.37, 49.63], [-4.91, -5.25, 48.05], [-1.67, -7.13, 48.04], [-3.83, -7.13, 46.24], [-0.58, -1.49, 46.24], [0.51, -3.37, 44.43], [-2.75, -5.25, 44.43], [-1.66, -7.13, 42.87], [-4.92, -5.25, 42.87], [-3.83, -7.13, 41.31], [-0.58, -1.49, 41.31], [-2.75, -5.25, 39.5], [0.51, -3.37, 39.5], [-4.92, -5.27, 37.68], [-1.66, -7.13, 37.67], [-0.57, -1.49, 36.1], [-3.83, -7.16, 36.08], [-2.78, -5.26, 34.5], [0.49, -3.35, 34.44], [-5.0, -4.91, 32.65], [1.57, -5.25, 52.66], [-0.6, -5.25, 51.21], [2.7, -7.13, 51.24], [-2.74, -9.02, 49.64], [0.49, -7.14, 49.63], [1.61, -5.25, 48.05], [-1.67, -10.9, 48.04], [2.68, -7.13, 46.24], [-0.58, -5.25, 46.24], [0.51, -7.13, 44.43], [-2.75, -9.02, 44.43], [-1.66, -10.9, 42.87], [1.6, -5.25, 42.87], [2.68, -7.13, 41.31], [-0.58, -5.25, 41.31], [-2.75, -9.02, 39.5], [0.51, -7.13, 39.5], [1.61, -5.26, 37.67], [-1.64, -10.88, 37.69], [-0.58, -5.24, 36.1], [2.74, -7.13, 36.08], [-2.7, -8.99, 34.44], [0.58, -7.07, 34.59], [2.23, -4.19, 32.4], [1.57, -9.02, 52.66], [-0.6, -9.01, 51.21], [2.7, -10.9, 51.24], [3.78, -9.02, 49.64], [0.49, -10.9, 49.63], [1.61, -9.02, 48.05], [4.84, -10.9, 48.04], [2.68, -10.9, 46.24], [-0.58, -9.02, 46.24], [0.51, -10.9, 44.43], [3.77, -9.02, 44.43], [4.86, -10.9, 42.87], [1.6, -9.02, 42.87], [2.68, -10.9, 41.31], [-0.58, -9.02, 41.31], [3.77, -9.02, 39.5], [0.51, -10.9, 39.5], [1.62, -9.0, 37.67], [4.84, -10.91, 37.69], [-0.56, -9.01, 36.07], [2.67, -10.9, 36.11], [3.78, -9.06, 34.44], [0.47, -10.93, 34.48], [-2.34, -10.91, 32.45], [1.57, -12.78, 52.66], [-0.6, -12.78, 51.21], [-3.82, -3.37, 51.24], [3.78, -12.78, 49.64], [0.49, -14.66, 49.63], [1.61, -12.78, 48.05], [-1.67, -3.37, 48.04], [-3.83, -3.37, 46.24], [-0.58, -12.78, 46.24], [0.51, -14.66, 44.43], [3.77, -12.78, 44.43], [-1.66, -3.37, 42.87], [1.6, -12.78, 42.87], [-3.83, -3.37, 41.31], [-0.58, -12.78, 41.31], [3.77, -12.78, 39.5], [0.51, -14.66, 39.5], [1.6, -12.77, 37.7], [-1.66, -3.37, 37.69], [-0.58, -12.79, 36.13], [-3.84, -3.37, 36.13], [3.77, -12.78, 34.48], [0.51, -14.66, 34.58], [-0.22, -13.18, 32.52]], "relaxed_positions_A": [[2.07, -8.84, 7.82], [0.06, -9.99, 9.32], [2.08, -6.32, 9.2], [4.33, -7.54, 11.13], [-0.06, -7.55, 11.0], [2.23, -8.75, 12.89], [-2.22, -8.81, 12.82], [0.0, -10.03, 14.63], [2.17, -6.27, 14.63], [4.35, -7.53, 16.41], [0.0, -7.53, 16.41], [2.17, -8.78, 18.18], [-2.17, -8.78, 18.18], [0.0, -10.03, 19.95], [2.17, -6.27, 19.95], [4.35, -7.53, 21.73], [0.0, -7.53, 21.73], [2.17, -8.78, 23.5], [-2.17, -8.78, 23.5], [0.0, -10.03, 25.28], [2.17, -6.27, 25.28], [-2.17, -11.26, 27.1], [-0.06, -7.56, 27.07], [2.19, -8.82, 28.85], [-2.2, -8.79, 28.78], [0.02, -10.26, 30.65], [2.03, -6.38, 30.63], [-0.19, -7.64, 31.97], [-0.1, -5.08, 7.82], [-2.11, -6.23, 9.32], [-0.09, -2.56, 9.2], [2.16, -3.78, 11.13], [-2.23, -3.79, 11.0], [0.05, -4.98, 12.89], [-4.4, -5.05, 12.82], [-2.17, -6.27, 14.63], [0.0, -2.51, 14.63], [2.17, -3.76, 16.41], [-2.17, -3.76, 16.41], [0.0, -5.02, 18.18], [-4.35, -5.02, 18.18], [-2.17, -6.27, 19.95], [0.0, -2.51, 19.95], [2.17, -3.76, 21.73], [-2.17, -3.76, 21.73], [0.0, -5.02, 23.5], [-4.35, -5.02, 23.5], [-2.17, -6.27, 25.28], [0.0, -2.51, 25.28], [-4.33, -7.53, 27.11], [-2.16, -3.75, 27.01], [-0.03, -4.98, 28.87], [-4.31, -4.96, 28.79], [-2.34, -6.1, 30.72], [0.13, -2.48, 30.52], [-1.88, -3.48, 32.35], [-2.28, -1.32, 7.82], [2.24, -13.75, 9.32], [4.26, -10.09, 9.2], [-0.01, -0.01, 11.13], [2.11, -11.32, 11.0], [4.4, -12.51, 12.89], [-0.05, -12.57, 12.82], [2.17, -13.8, 14.63], [4.35, -10.03, 14.63], [0.0, 0.0, 16.41], [2.17, -11.29, 16.41], [-2.17, -1.25, 18.18], [0.0, -12.54, 18.18], [2.17, -13.8, 19.95], [4.35, -10.03, 19.95], [0.0, 0.0, 21.73], [2.17, -11.29, 21.73], [-2.17, -1.25, 23.5], [0.0, -12.54, 23.5], [-4.35, -2.51, 25.28], [4.35, -10.03, 25.28], [-0.02, -0.02, 27.01], [2.2, -11.3, 27.01], [-2.09, -1.22, 28.89], [0.07, -12.55, 28.76], [2.23, -13.76, 30.83], [4.42, -9.95, 30.49], [2.5, -11.12, 32.26], [-4.96, -5.26, 52.59], [-0.61, -1.49, 51.15], [-3.83, -7.14, 51.18], [-2.75, -5.26, 49.57], [0.48, -3.38, 49.56], [-4.92, -5.26, 47.98], [-1.68, -7.14, 47.97], [-3.84, -7.14, 46.18], [-0.58, -1.49, 46.18], [0.5, -3.37, 44.37], [-2.76, -5.26, 44.37], [-1.67, -7.14, 42.81], [-4.93, -5.26, 42.81], [-3.84, -7.14, 41.24], [-0.58, -1.49, 41.24], [-2.76, -5.26, 39.43], [0.5, -3.37, 39.43], [-4.94, -5.27, 37.63], [-1.68, -7.14, 37.61], [-0.59, -1.5, 36.06], [-3.85, -7.15, 36.06], [-2.79, -5.27, 34.52], [0.49, -3.36, 34.46], [-5.0, -4.9, 32.65], [1.56, -5.26, 52.59], [-0.61, -5.25, 51.15], [2.69, -7.14, 51.18], [-2.75, -9.02, 49.57], [0.48, -7.14, 49.56], [1.6, -5.26, 47.98], [-1.68, -10.9, 47.97], [2.67, -7.14, 46.18], [-0.58, -5.26, 46.18], [0.5, -7.14, 44.37], [-2.76, -9.02, 44.37], [-1.67, -10.9, 42.81], [1.59, -5.26, 42.81], [2.67, -7.14, 41.24], [-0.58, -5.26, 41.24], [-2.76, -9.02, 39.43], [0.5, -7.14, 39.43], [1.59, -5.26, 37.61], [-1.66, -10.88, 37.63], [-0.59, -5.24, 36.05], [2.72, -7.13, 36.05], [-2.73, -9.0, 34.47], [0.55, -7.1, 34.59], [2.25, -4.14, 32.37], [1.56, -9.02, 52.59], [-0.61, -9.02, 51.15], [2.69, -10.9, 51.18], [3.77, -9.02, 49.57], [0.48, -10.9, 49.56], [1.6, -9.02, 47.98], [4.84, -10.9, 47.97], [2.67, -10.9, 46.18], [-0.58, -9.02, 46.18], [0.5, -10.9, 44.37], [3.76, -9.02, 44.37], [4.85, -10.9, 42.81], [1.59, -9.02, 42.81], [2.67, -10.9, 41.24], [-0.58, -9.02, 41.24], [3.76, -9.02, 39.43], [0.5, -10.9, 39.43], [1.6, -9.01, 37.61], [4.83, -10.91, 37.63], [-0.57, -9.01, 36.04], [2.66, -10.9, 36.06], [3.78, -9.05, 34.47], [0.46, -10.93, 34.51], [-2.37, -10.91, 32.46], [1.56, -12.78, 52.59], [-0.61, -12.78, 51.15], [-3.83, -3.37, 51.18], [3.77, -12.78, 49.57], [0.48, -14.66, 49.56], [1.6, -12.78, 47.98], [-1.68, -3.38, 47.97], [-3.84, -3.37, 46.18], [-0.58, -12.78, 46.18], [0.5, -14.66, 44.37], [3.76, -12.78, 44.37], [-1.67, -3.37, 42.81], [1.59, -12.78, 42.81], [-3.84, -3.38, 41.24], [-0.58, -12.78, 41.24], [3.76, -12.78, 39.43], [0.5, -14.66, 39.43], [1.59, -12.78, 37.64], [-1.67, -3.37, 37.63], [-0.59, -12.79, 36.1], [-3.85, -3.38, 36.09], [3.76, -12.8, 34.49], [0.5, -14.66, 34.58], [-0.21, -13.13, 32.53]], "largest_force_eV_per_A": 0.041}, "notes_on_the_results": {"warnings": ["PbSe's bare levels, and so the dipole, are those of its partly filled plane, and may be far from a real surface's. So may the line-up, where the crystals hardly bond.", "Spin–orbit coupling may close or invert PbSe's gap, so its edges may be out by a few tenths of an eV.", "NaErS₂'s bare levels, and so the dipole, are those of its partly filled plane, and may be far from a real surface's. So may the line-up, where the crystals hardly bond.", "The joined cell has rearranged, moving an atom of Na in NaErS₂ by 3.2 Å, and another search could end elsewhere.", "Alone, the slab of NaErS₂ has rearranged, moving an atom of Na by 3.8 Å. Its bare levels are that slab's, and the work is measured against it.", "The comparison with measurements had no search of the whole zone, and took every spin–orbit shift from r²SCAN, so it doesn't test how the edges of PbSe are found here."]}, "run_times": ["structure search with the learned potential PET-MAD and D3 (180 atoms): 199 s on 16 vCPUs (Intel Xeon).", "r²SCAN+rVV10 potentials and edges of a bulk crystal in our DFT code, 2 runs (2 to 4 atoms): 4 to 5 s each on 16 vCPUs (AMD EPYC).", "HSE06 band edges of a bulk crystal in our DFT code (2 atoms): 6 s on 16 vCPUs (AMD EPYC).", "HSE06 band edges of a bulk crystal in our DFT code (4 atoms): 14 s on 16 vCPUs (AMD EPYC).", "r²SCAN+rVV10 relaxation of a slab in our DFT code, 3 runs (84 to 180 atoms): 95 to 1,435 s each on 16 vCPUs (AMD EPYC, Intel Xeon).", "r²SCAN+rVV10 single point of a slab in our DFT code, 3 runs (84 to 180 atoms): 84 to 647 s each on 16 vCPUs (AMD EPYC, Intel Xeon).", "HSE06 band edges of PbSe, at listed points and over the zone, in our DFT code (2 atoms): 9 s on 16 vCPUs (Intel Xeon).", "HSE06 band edges of PbSe over the zone, without and with spin–orbit coupling, each started from r²SCAN, in our DFT code (2 atoms): 41 s on 16 vCPUs (Intel Xeon).", "HSE06 band edges of NaErS₂, at listed points and over the zone, in our DFT code (4 atoms): 7 s on 16 vCPUs (Intel Xeon)."]}